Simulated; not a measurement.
{"subject": "Diffusion of the Si interstitial along the coincidence interface of Si-terminated NiSi2(111) with N-terminated TiN(111)", "series": ["Interstitials diffusing along the coincidence interface of Si-terminated NiSi2(111) with N-terminated TiN(111), in which the moving element changes", "Diffusion of the Si interstitial along interfaces of NiSi2 (fluorite), in which the liner or cap changes"], "method": "Plane-wave PAW r²SCAN, at a cutoff of 510 eV, with no spin–orbit coupling, zero-point energy, tunnelling or entropy. The periodic cell has 192 sites and one defect, 10.1 Å from its images. Its size is fixed, as are the atoms at its second interface, 16.2 Å away through the NiSi2 and 8.7 Å on the other side. The perfect crystal's cell has 96 sites, and meshes that are about as dense. A learned potential proposed the defect's forms and the hops between them, some of several atoms at once, from 4.5 Å into the NiSi2, where heights are negative, to 1.0 Å beyond the interface. An optimiser of ours then relaxed on r²SCAN's forces the forms that might be lowest, and the forms and saddles of the lowest routes, aiming at 0.03 eV/Å, on 4 k-points and with a Gaussian smearing of 0.25 eV. Those runs had no spin. Hops in which atoms pass from site to site in a ring round the cell, or that take an antisite about half its width from the rest of the defect, were left out. Each relaxed hop was traced from end to end, in steps that move no atom by more than about 1 Å, so a short one may have no points but its ends and its top. No frequencies were calculated. Each energy is a single point on 27 k-points, with a search for lower electronic states, extrapolated from a smearing of 0.15 eV. There the program solves a few k-points and interpolates to the rest, and the search's trials take a coarser mesh. The other methods are such single points on r²SCAN's deciding structures, on 27 k-points, scaled to their own volume of NiSi2: PBEsol (480 eV, lengths × 1.0007) and RPBE (480 eV, lengths × 1.0174). Lengths, charges and moments are r²SCAN's. A route is a chain of hops that carries the defect on without end, at least partly along the named direction, and its migration barrier is its highest point over that defect's lowest form. Forms with Si on the other element's site, beside an extra atom of that, were sought too, and a barrier counts from one if it's lowest. Hops to them weren't sought systematically, though any that turned up count, and that atom wasn't followed away. The clean interface has the crystal's composition, and a strongly bound defect may mean that a real one doesn't. Each migration barrier counts from the lowest state in its own cell, so where the interface binds the mover it can have a higher one than the crystal and still carry more.", "known_errors": "In random cases without a gap, a second search, twice as hard and on another potential, changed the easiest direction's value by 0.03 eV on average (2% of the mean value), and by over 0.1 eV in 4 of 32, and the other direction's by 0.02 eV on average (1% of the mean value), and by over 0.1 eV in 3 of 32. In tests, mostly of metals' grain boundaries, a new search in a cell of about twice the area changed the easiest direction's value by 0.15 eV on average (8% of the mean value), and by over 0.1 eV in 7 of 12, and the other direction's by 0.13 eV on average (6% of the mean value), and by over 0.1 eV in 3 of 11. One ordered boundary or interface at 0 K isn't a real one, which is more disordered and has many routes. ", "lab_check": "This sort missed its lab check, of activation energies along wires' interfaces. Differences between liners or caps were off by 0.39 eV, or 128% of their measured size. Real liners and caps are often amorphous, and ours are crystals.", "clean_interface": {"method": "r²SCAN", "surface_cells_of_wire_and_partner": [7, 12], "angle_between_their_shortest_lattice_vectors_deg": 10.9, "wire_strain_percent": 0, "partner_principal_strains_percent": [-2.8, -2.8], "wire_thickness_A": 16.2, "partner_thickness_A": 8.8, "wire_atoms_in_a_full_layer": 21, "wire_atoms_added_at_the_interface": 3, "wires_outer_layers": [{"atoms": 24, "spacing_from_the_partners_first_layer_A": 2.59}], "pairs_across_the_interface": {"Ni-N": {"shortest_A": 3.07}, "Ni-Ti": {"shortest_A": 3.98}, "Si-N": {"shortest_A": 1.75, "within_2.18_A": {"pairs_per_nm2": 18.2, "mean_A": 1.8}}, "Si-Ti": {"shortest_A": 2.71, "within_3.25_A": {"pairs_per_nm2": 17.1, "mean_A": 2.85}}}, "a_layer_of_the_wire": "It has 3 planes, over which its values are means. The outermost plane is 1.34 Å from the partner's first layer.", "work_of_parting_one_layer_within_the_wire_J_m2": 2.46, "doubts": ["Some of these results are doubtful; see the notes after them."], "found_by": "learned potentials' searches over translations and the number of the wire's formula units, with the lowest forms relaxed in r²SCAN. The orientation and termination were chosen, and the interface was kept sharp.", "antisites": "The clean interface already has Si on a site of the crystal's Ni (1.7 Å from the plane) and Ni on a site of the crystal's Si (4.1 Å from the plane). Sites here are named by their atoms in the clean cell. So a guest or vacancy in such an atom's place is really on the other sublattice, and its binding includes that antisite's removal, while the other element in its place restores the crystal's order.", "notes_on_the_results": {"doubts": ["At this strain the bare N-terminated face is metastable. "]}}, "doubts": ["Some of these results are doubtful; see the notes after them."], "in_the_perfect_crystal": [{"defect": "the Si interstitial", "searched": {"PET-MAD": {"starts": 88, "forms": 2, "paths": 111}, "r²SCAN": {"forms": 4, "paths": 1, "further_tops_looked_at": 5}}, "forms": [{"form": "A", "antisites": ["Si on Ni"], "atoms_between_sites": ["Ni"], "Si_atom_farthest_off_a_site": {"neighbours_A": {"Si": [2.44, 2.44, 2.44, 2.44, 2.44, 2.44, 2.44, 2.44]}, "next_atom_beyond_those_A": 3.85, "Voronoi_volume_A3": 12.6, "from_the_nearest_Si_site_A": 2.33, "Bader_charge_e": 0.23}, "host_atoms_well_off_their_sites": 2, "over_the_lowest_form_eV": {"r²SCAN": 0.0}}, {"form": "B", "antisites": ["Si on Ni"], "atoms_between_sites": ["Ni"], "Si_atom_farthest_off_a_site": {"neighbours_A": {"Si": [2.41, 2.41, 2.41, 2.41, 2.44, 2.44, 2.45, 2.45]}, "next_atom_beyond_those_A": 3.2, "Voronoi_volume_A3": 12.3, "from_the_nearest_Si_site_A": 2.24, "Bader_charge_e": 0.25}, "host_atoms_well_off_their_sites": 2, "over_the_lowest_form_eV": {"r²SCAN": 0.02}}, {"form": "C", "antisites": ["Si on Ni"], "atoms_between_sites": ["Ni"], "Si_atom_farthest_off_a_site": {"neighbours_A": {"Ni": [2.08], "Si": [2.34, 2.34, 2.34, 2.34]}, "next_atom_beyond_those_A": 2.89, "Voronoi_volume_A3": 13.5, "from_the_nearest_Si_site_A": 2.09, "Bader_charge_e": 0.89}, "host_atoms_well_off_their_sites": 2, "over_the_lowest_form_eV": {"r²SCAN": 0.29}}, {"form": "D", "atoms_between_sites": ["Si"], "Si_atom_farthest_off_a_site": {"neighbours_A": {"Si": [2.24, 2.41, 2.42, 2.42, 2.58, 2.58, 2.59, 2.7], "Ni": [2.46, 2.46, 2.46]}, "next_atom_beyond_those_A": 3.11, "Voronoi_volume_A3": 11.0, "from_the_nearest_Si_site_A": 1.86, "Bader_charge_e": 0.27}, "host_atoms_well_off_their_sites": 1, "over_the_lowest_form_eV": {"r²SCAN": 0.61}}], "main_hops": [{"hop": 1, "between_forms": ["D", "D"], "atoms_that_move_A": [["Si", 2.73], ["Si", 2.58]], "Si_at_the_top": {"neighbours_A": {"Si": [2.21, 2.32, 2.32, 2.48], "Ni": [2.27, 2.43, 2.43]}, "next_atom_beyond_those_A": 2.85, "Voronoi_volume_A3": 12.5}, "top_over_its_two_ends_eV": {"r²SCAN": [0.53, 0.53]}, "top_over_the_lowest_form_eV": {"r²SCAN": 1.13}}], "lowest_route_in_any_direction": {"hops_in_a_repeat": 1, "repeat_A": 3.8, "highest_hop": 1, "migration_barrier_eV": {"r²SCAN": 1.13, "PBEsol": 0.95, "RPBE": 0.88}}}], "at_the_interface": [{"defect": "the Si interstitial", "searched": {"PET-MAD": {"starts": 387, "forms": 96, "paths": 1730}, "r²SCAN": {"forms": 11, "paths": 9, "further_tops_looked_at": 39}}, "forms": [{"form": "A", "atoms_between_sites": ["Si"], "Si_atom_farthest_off_a_site": {"height_A": -0.21, "neighbours_A": {"N": [1.77, 1.82, 1.83]}, "next_atom_beyond_those_A": 2.32, "Voronoi_volume_A3": 9.7, "from_the_nearest_Si_site_A": 2.24, "Bader_charge_e": 2.22}, "host_atoms_well_off_their_sites": 1, "over_the_lowest_form_eV": {"r²SCAN": 0.0}}, {"form": "B", "atoms_between_sites": ["Si", "Si"], "Si_atom_farthest_off_a_site": {"height_A": -0.27, "neighbours_A": {"N": [1.78, 1.82, 1.84]}, "next_atom_beyond_those_A": 2.21, "Voronoi_volume_A3": 10.7, "from_the_nearest_Si_site_A": 2.23, "Bader_charge_e": 2.24}, "host_atoms_well_off_their_sites": 2, "over_the_lowest_form_eV": {"r²SCAN": 0.18}}, {"form": "C", "atoms_between_sites": ["Si", "Si"], "Si_atom_farthest_off_a_site": {"height_A": -0.23, "neighbours_A": {"N": [1.75, 1.78, 1.9]}, "next_atom_beyond_those_A": 2.24, "Voronoi_volume_A3": 10.0, "from_the_nearest_Si_site_A": 1.83, "Bader_charge_e": 2.21}, "host_atoms_well_off_their_sites": 1, "over_the_lowest_form_eV": {"r²SCAN": 0.27}}, {"form": "D", "atoms_between_sites": ["Si"], "Si_atom_farthest_off_a_site": {"height_A": -2.1, "neighbours_A": {"Ni": [2.23, 2.25, 2.27], "Si": [2.24, 2.41, 2.46, 2.55]}, "next_atom_beyond_those_A": 2.92, "Voronoi_volume_A3": 13.0, "from_the_nearest_Si_site_A": 2.09, "Bader_charge_e": 0.62}, "host_atoms_well_off_their_sites": 1, "over_the_lowest_form_eV": {"r²SCAN": 0.29}}, {"form": "E", "atoms_between_sites": ["Si", "Si", "Si"], "Si_atom_farthest_off_a_site": {"height_A": -0.29, "neighbours_A": {"N": [1.78, 1.83, 1.85]}, "next_atom_beyond_those_A": 2.23, "Voronoi_volume_A3": 10.9, "from_the_nearest_Si_site_A": 2.21, "Bader_charge_e": 2.2}, "host_atoms_well_off_their_sites": 3, "over_the_lowest_form_eV": {"r²SCAN": 0.34}}, {"form": "F", "atoms_between_sites": ["Si"], "Si_atom_farthest_off_a_site": {"height_A": -2.11, "neighbours_A": {"Ni": [2.23, 2.26, 2.27], "Si": [2.25, 2.41, 2.49, 2.55]}, "next_atom_beyond_those_A": 2.91, "Voronoi_volume_A3": 13.1, "from_the_nearest_Si_site_A": 2.11, "Bader_charge_e": 0.58}, "host_atoms_well_off_their_sites": 1, "over_the_lowest_form_eV": {"r²SCAN": 0.35}}, {"form": "G", "atoms_between_sites": ["Si", "Si"], "Si_atom_farthest_off_a_site": {"height_A": -0.82, "neighbours_A": {"N": [1.69]}, "next_atom_beyond_those_A": 2.05, "Voronoi_volume_A3": 13.9, "from_the_nearest_Si_site_A": 1.56}, "host_atoms_well_off_their_sites": 2, "over_the_lowest_form_eV": {"r²SCAN": 0.7}}, {"form": "H", "atoms_between_sites": ["Si", "Si"], "Si_atom_farthest_off_a_site": {"height_A": -0.24, "neighbours_A": {"N": [1.77, 1.84, 1.84]}, "next_atom_beyond_those_A": 2.29, "Voronoi_volume_A3": 9.8, "from_the_nearest_Si_site_A": 2.19, "Bader_charge_e": 2.17}, "host_atoms_well_off_their_sites": 2, "over_the_lowest_form_eV": {"r²SCAN": 0.7}}], "main_hops": [{"hop": 1, "between_forms": ["A", "H"], "atoms_that_move_A": [["Si", 1.9]], "Si_at_the_top": {"height_A": -2.76, "neighbours_A": {"Ni": [2.19, 2.21]}, "next_atom_beyond_those_A": 2.65, "Voronoi_volume_A3": 16.0, "Bader_charge_e": 0.48}, "top_over_its_two_ends_eV": {"r²SCAN": [1.18, 0.48]}, "top_over_the_lowest_form_eV": {"r²SCAN": 1.18}}, {"hop": 2, "between_forms": ["G", "C"], "atoms_that_move_A": [["Si", 1.72]], "Si_at_the_top": {"height_A": -0.45, "neighbours_A": {"N": [1.7, 1.93], "Ni": [2.14]}, "next_atom_beyond_those_A": 2.49, "Voronoi_volume_A3": 11.2, "Bader_charge_e": 1.75}, "top_over_its_two_ends_eV": {"r²SCAN": [0.53, 0.96]}, "top_over_the_lowest_form_eV": {"r²SCAN": 1.23}}, {"hop": 3, "between_forms": ["G", "D"], "atoms_that_move_A": [["Si", 1.77], ["Si", 0.96]], "Si_at_the_top": {"height_A": -1.41, "neighbours_A": {"Ni": [2.14, 2.53, 2.63], "N": [2.33, 2.86], "Si": [2.33, 2.57, 2.6, 2.83]}, "next_atom_beyond_those_A": 3.22, "Voronoi_volume_A3": 13.9, "Bader_charge_e": 0.53}, "top_over_its_two_ends_eV": {"r²SCAN": [0.73, 1.13]}, "top_over_the_lowest_form_eV": {"r²SCAN": 1.42}}, {"hop": 4, "between_forms": ["H", "B"], "atoms_that_move_A": [["Si", 2.27]], "Si_at_the_top": {"height_A": -2.83, "neighbours_A": {"Ni": [2.11, 2.15]}, "next_atom_beyond_those_A": 2.59, "Voronoi_volume_A3": 15.4, "Bader_charge_e": 0.68}, "top_over_its_two_ends_eV": {"r²SCAN": [0.81, 1.33]}, "top_over_the_lowest_form_eV": {"r²SCAN": 1.51}}], "lowest_route_along_[-101]": {"hops_in_a_repeat": 8, "repeat_A": {"[-101]": 9.52, "[1-21]": 3.3}, "highest_hop": 4, "migration_barrier_eV": {"r²SCAN": 1.51, "PBEsol": 1.32, "RPBE": 1.23}}, "lowest_route_along_[1-21]": {"hops_in_a_repeat": 8, "repeat_A": {"[-101]": 9.52, "[1-21]": 3.3}, "highest_hop": 4, "migration_barrier_eV": {"r²SCAN": 1.51, "PBEsol": 1.32, "RPBE": 1.23}}}], "result": {"in the perfect crystal": {"migration_barrier_eV": {"r²SCAN": 1.13, "PBEsol": 0.95, "RPBE": 0.88}}, "along [-101]": {"migration_barrier_eV": {"r²SCAN": 1.51, "PBEsol": 1.32, "RPBE": 1.23}}, "along [1-21]": {"migration_barrier_eV": {"r²SCAN": 1.51, "PBEsol": 1.32, "RPBE": 1.23}}, "segregation_energy_eV_negative_if_bound": {"r²SCAN": -4.1, "PBEsol": -4.06, "RPBE": -3.33}, "easiest_top_over_the_lowest_state_in_the_perfect_crystal_eV": {"r²SCAN": -2.58, "PBEsol": -2.74, "RPBE": -2.1}, "easiest_direction_less_the_perfect_crystal_eV": {"r²SCAN": 0.38, "PBEsol": 0.37, "RPBE": 0.35}, "agreement": "The methods agree on the sign. In r²SCAN, PBEsol and RPBE the migration barrier is higher along the interface. They span 0.03 eV, or 8% of the largest.", "with_the_segregation_energy_counted": {"about": "That difference plus the segregation energy is the change in the activation energy of the flux that this defect carries, while it's dilute and in equilibrium with the perfect crystal. A strongly bound one soon fills its sites, and then gains less. Another defect may carry more.", "easiest_direction_less_the_perfect_crystal_eV": {"r²SCAN": -3.72, "PBEsol": -3.68, "RPBE": -2.98}, "agreement": "The methods agree on the sign. In r²SCAN, PBEsol and RPBE that flux has a lower activation energy along the interface. They span 0.74 eV, or 20% of the largest."}, "log10_rates": {"about": "The common logarithm of (kT/h) exp(−E/kT), per second, with that migration barrier as E. The prefactor is assumed, and entropies and correlation are left out, so it may be off by a few powers of ten. It's for a defect that is already there.", "at_100_C": {"easiest direction": {"r²SCAN": -7.5, "PBEsol": -4.9, "RPBE": -3.7, "spread": 3.8}, "perfect crystal": {"r²SCAN": -2.4, "PBEsol": 0.1, "RPBE": 1.0, "spread": 3.4}}, "at_400_C": {"easiest direction": {"r²SCAN": 1.8, "PBEsol": 3.3, "RPBE": 3.9, "spread": 2.1}, "perfect crystal": {"r²SCAN": 4.7, "PBEsol": 6.0, "RPBE": 6.6, "spread": 1.9}}}}, "structures": {"of": "the Si interstitial, at the interface, relaxed in r²SCAN", "cell_A": [[9.52, 3.2978, 0.0], [-7.616, 6.5957, 0.0], [-0.0159, -0.3525, 24.9285]], "interface_at_z_A": 12.46, "symbols": "Ni Ni Ni Ni Ni Ni Ni Ti Ti Ti Ti Ti Ti Ti Ti Ti Ti Ti Ti N N N N N N N N N N N N Si Si Si Si Si Si Si Si Si Si Si Si Si Si Ni Ni Ni Ni Ni Ni Ni Ni Ni Ni Ni Ni Ni Ni Ni Ni Ni Ni Ni Ni Ni Ni Ni Ni Ni Ni Ni Ni N N N N N N N N N N N N Ti Ti Ti Ti Ti Ti Ti Ti Ti Ti Ti Ti N N N N N N N N N N N N Ti Ti Ti Ti Ti Ti Ti Ti Ti Ti Ti Ti N N N N N N N N N N N N Ni Si Si Si Si Si Si Si Si Si Si Si Si Si Si Si Si Si Si Si Si Si Si Si Si Si Si Si Si Si Si Si Si Si Si Si Si Si Si Si Si Si Si Si Si Si Si Si Si Si Si Si Si Si Si Si Si Si Si Si", "lowest_form_A": [[8.43, 3.16, 22.92], [-3.13, 3.18, 22.68], [-4.91, 6.49, 22.68], [0.74, 3.22, 22.9], [-1.25, 6.49, 22.94], [4.56, 3.31, 22.92], [2.63, 6.59, 22.68], [-2.5, 2.22, 19.36], [-6.32, 5.46, 19.35], [0.31, 1.66, 19.23], [-0.45, 4.38, 19.2], [-3.35, 4.91, 19.34], [3.21, 0.94, 19.36], [2.29, 3.66, 19.22], [-1.45, 7.04, 19.39], [5.09, 3.2, 19.42], [4.21, 5.91, 19.36], [1.45, 6.53, 19.36], [8.03, 2.76, 19.42], [-0.89, 2.81, 20.39], [-4.71, 5.87, 20.61], [1.9, 2.04, 20.4], [1.16, 4.83, 20.39], [-1.69, 5.34, 20.52], [4.81, 1.48, 20.46], [3.75, 4.26, 20.56], [0.18, 7.63, 20.46], [6.7, 3.86, 20.46], [-3.79, 3.32, 20.61], [3.06, 7.09, 20.62], [0.1, 0.09, 20.56], [1.0, 1.16, 21.71], [-1.19, 4.04, 21.7], [-3.01, 7.75, 22.14], [2.37, 4.49, 21.7], [0.58, 7.6, 22.14], [6.54, 4.21, 22.14], [-4.98, 4.33, 21.5], [-1.14, 2.09, 23.43], [-3.08, 5.34, 23.52], [2.66, 2.15, 23.44], [0.7, 5.42, 23.44], [6.45, 2.12, 23.49], [4.48, 5.47, 23.52], [2.72, 8.74, 23.53], [2.69, 9.06, 0.96], [-1.19, 2.47, 0.9], [-3.08, 5.71, 0.96], [2.67, 2.41, 0.91], [0.78, 5.78, 0.9], [6.46, 2.46, 0.9], [4.54, 5.8, 0.95], [-4.99, 4.67, 4.07], [0.73, 1.36, 4.0], [-1.15, 4.65, 3.97], [-3.06, 7.92, 4.01], [2.66, 4.63, 3.95], [0.73, 7.94, 3.99], [6.46, 4.65, 3.98], [-3.14, 3.59, 6.99], [-5.03, 6.9, 7.15], [0.8, 3.59, 7.02], [-1.19, 6.8, 7.1], [4.58, 3.53, 7.02], [2.62, 6.8, 7.05], [8.32, 3.44, 7.03], [-1.14, 2.41, 8.3], [-3.14, 5.84, 10.16], [2.68, 2.68, 10.22], [0.58, 5.7, 10.18], [6.46, 2.41, 10.13], [4.59, 5.69, 10.08], [2.52, 8.88, 10.15], [-4.75, 5.91, 13.16], [-0.76, 2.56, 13.25], [-1.92, 5.28, 12.96], [4.77, 1.56, 13.01], [1.91, 2.21, 13.14], [1.15, 4.78, 13.14], [0.18, 7.66, 13.0], [3.77, 4.47, 13.06], [3.05, 7.13, 13.11], [0.26, -0.01, 13.15], [6.68, 3.88, 13.1], [-3.83, 3.34, 13.1], [-4.99, 4.34, 14.58], [-1.27, 0.98, 14.36], [-2.08, 3.69, 14.34], [-3.04, 6.61, 14.32], [1.75, 0.53, 14.51], [0.7, 3.28, 14.44], [-0.2, 5.98, 14.16], [3.63, 2.65, 14.34], [2.57, 5.47, 14.44], [1.59, 8.17, 14.38], [6.42, 2.11, 14.16], [5.48, 4.84, 14.39], [-3.36, 4.88, 15.59], [0.4, 1.57, 15.62], [-0.57, 4.36, 15.54], [-1.47, 7.08, 15.5], [3.32, 1.04, 15.61], [2.33, 3.78, 15.6], [1.32, 6.56, 15.57], [5.17, 3.21, 15.56], [4.2, 5.96, 15.64], [-6.28, 5.45, 15.64], [7.99, 2.67, 15.57], [-2.48, 2.1, 15.59], [-3.74, 3.21, 16.86], [0.1, -0.09, 16.86], [-0.88, 2.66, 16.81], [-1.82, 5.42, 16.78], [-4.64, 5.98, 16.86], [2.03, 2.13, 16.83], [1.02, 4.91, 16.79], [4.85, 1.57, 16.83], [3.9, 4.36, 16.85], [2.95, 7.11, 16.87], [0.08, 7.64, 16.82], [6.73, 3.77, 16.84], [-2.13, 3.8, 18.04], [1.66, 0.47, 18.06], [0.72, 3.23, 17.99], [-0.2, 6.02, 18.06], [-3.05, 6.53, 18.09], [3.61, 2.63, 18.08], [2.63, 5.42, 18.06], [6.44, 2.13, 18.14], [5.47, 4.86, 18.11], [-4.99, 4.33, 18.1], [1.65, 8.2, 18.11], [-1.24, 1.03, 18.08], [0.46, 1.49, 10.2], [-4.93, 6.83, 0.06], [0.76, 3.56, 0.18], [-1.18, 6.81, 0.21], [4.53, 3.61, 0.19], [2.66, 6.9, 0.06], [8.42, 3.57, 0.19], [-3.09, 3.55, 0.05], [0.74, 1.37, 1.67], [-1.14, 4.66, 1.66], [-3.06, 7.93, 1.68], [2.65, 4.64, 1.64], [0.76, 7.97, 1.67], [6.45, 4.67, 1.66], [-4.97, 4.67, 1.74], [-3.09, 5.73, 3.26], [2.66, 2.43, 3.24], [0.76, 5.75, 3.22], [6.45, 2.45, 3.24], [4.56, 5.78, 3.26], [2.65, 9.05, 3.26], [-1.17, 2.45, 3.23], [-5.01, 6.88, 4.84], [0.74, 3.55, 4.76], [-1.16, 6.82, 4.8], [4.58, 3.55, 4.76], [2.63, 6.82, 4.77], [8.35, 3.55, 4.77], [-3.05, 3.55, 4.75], [-1.16, 4.57, 6.38], [-3.08, 7.93, 6.35], [2.67, 4.62, 6.29], [0.71, 7.9, 6.33], [6.52, 4.68, 6.39], [-5.03, 4.69, 6.38], [0.63, 1.4, 6.45], [-3.11, 5.78, 7.86], [2.67, 2.52, 7.92], [0.7, 5.72, 7.9], [6.43, 2.42, 7.88], [4.53, 5.7, 7.82], [2.6, 8.99, 7.87], [-1.43, 2.56, 10.68], [0.71, 3.57, 9.33], [-1.23, 6.86, 9.49], [4.59, 3.53, 9.45], [2.52, 6.69, 9.44], [8.31, 3.49, 9.37], [-3.07, 3.54, 9.22], [-5.12, 7.04, 9.54], [-1.25, 4.92, 11.25], [4.57, 1.52, 11.22], [2.31, 3.76, 12.2], [0.51, 7.79, 11.23], [6.45, 4.26, 11.38], [-5.01, 4.6, 10.39], [0.41, 1.6, 12.32], [4.23, 6.01, 12.22], [-6.3, 5.42, 12.28], [5.95, 8.25, 12.26]], "top_of_the_easiest_route_A": [[8.43, 3.16, 22.92], [-3.13, 3.18, 22.68], [-4.91, 6.49, 22.68], [0.74, 3.22, 22.9], [-1.25, 6.49, 22.94], [4.56, 3.31, 22.92], [2.63, 6.59, 22.68], [-2.5, 2.22, 19.36], [-6.32, 5.46, 19.35], [0.31, 1.66, 19.23], [-0.45, 4.38, 19.2], [-3.35, 4.91, 19.34], [3.21, 0.94, 19.36], [2.29, 3.66, 19.22], [-1.45, 7.04, 19.39], [5.09, 3.2, 19.42], [4.21, 5.91, 19.36], [1.45, 6.53, 19.36], [8.03, 2.76, 19.42], [-0.89, 2.81, 20.39], [-4.71, 5.87, 20.61], [1.9, 2.04, 20.4], [1.16, 4.83, 20.39], [-1.69, 5.34, 20.52], [4.81, 1.48, 20.46], [3.75, 4.26, 20.56], [0.18, 7.63, 20.46], [6.7, 3.86, 20.46], [-3.79, 3.32, 20.61], [3.06, 7.09, 20.62], [0.1, 0.09, 20.56], [1.0, 1.16, 21.71], [-1.19, 4.04, 21.7], [-3.01, 7.75, 22.14], [2.37, 4.49, 21.7], [0.58, 7.6, 22.14], [6.54, 4.21, 22.14], [-4.98, 4.33, 21.5], [-1.14, 2.09, 23.43], [-3.08, 5.34, 23.52], [2.66, 2.15, 23.44], [0.7, 5.42, 23.44], [6.45, 2.12, 23.49], [4.48, 5.47, 23.52], [2.72, 8.74, 23.53], [2.7, 9.06, 0.96], [-1.18, 2.48, 0.9], [-3.07, 5.72, 0.95], [2.67, 2.42, 0.9], [0.8, 5.79, 0.9], [6.47, 2.46, 0.9], [4.55, 5.8, 0.95], [-4.96, 4.68, 4.04], [0.74, 1.37, 3.98], [-1.13, 4.66, 3.96], [-3.06, 7.94, 3.99], [2.68, 4.64, 3.96], [0.75, 7.94, 4.01], [6.47, 4.65, 3.98], [-3.08, 3.59, 6.98], [-5.01, 6.9, 7.11], [0.82, 3.6, 7.0], [-1.2, 6.8, 7.05], [4.61, 3.53, 7.04], [2.72, 6.83, 7.05], [8.35, 3.45, 7.02], [-1.16, 2.4, 8.28], [-3.23, 5.75, 10.14], [2.7, 2.6, 10.15], [0.5, 5.71, 10.13], [6.44, 2.38, 10.12], [4.71, 5.6, 10.15], [2.41, 8.98, 10.23], [-4.78, 5.88, 13.07], [-0.77, 2.56, 13.26], [-1.91, 5.28, 12.95], [4.76, 1.55, 12.99], [1.9, 2.24, 13.12], [1.12, 4.79, 13.24], [0.17, 7.65, 13.0], [3.78, 4.45, 13.14], [3.06, 7.12, 13.06], [0.24, 0.01, 13.16], [6.68, 3.87, 13.1], [-3.85, 3.36, 13.04], [-5.0, 4.34, 14.54], [-1.27, 0.97, 14.36], [-2.09, 3.7, 14.33], [-3.05, 6.6, 14.31], [1.75, 0.51, 14.49], [0.68, 3.26, 14.49], [-0.22, 5.99, 14.17], [3.65, 2.63, 14.34], [2.56, 5.48, 14.5], [1.58, 8.18, 14.37], [6.42, 2.1, 14.16], [5.48, 4.83, 14.4], [-3.37, 4.88, 15.58], [0.4, 1.56, 15.62], [-0.58, 4.36, 15.56], [-1.48, 7.08, 15.5], [3.32, 1.03, 15.6], [2.33, 3.78, 15.62], [1.31, 6.56, 15.59], [5.17, 3.21, 15.56], [4.2, 5.97, 15.64], [-6.28, 5.45, 15.63], [7.98, 2.67, 15.57], [-2.48, 2.11, 15.59], [-3.75, 3.22, 16.85], [0.1, -0.08, 16.85], [-0.89, 2.66, 16.82], [-1.83, 5.42, 16.78], [-4.64, 5.97, 16.85], [2.03, 2.12, 16.83], [1.01, 4.91, 16.81], [4.85, 1.57, 16.82], [3.9, 4.36, 16.85], [2.95, 7.12, 16.87], [0.09, 7.64, 16.82], [6.73, 3.77, 16.85], [-2.14, 3.8, 18.04], [1.66, 0.47, 18.06], [0.72, 3.23, 17.99], [-0.21, 6.03, 18.07], [-3.05, 6.53, 18.09], [3.61, 2.63, 18.08], [2.64, 5.43, 18.06], [6.43, 2.13, 18.14], [5.47, 4.86, 18.11], [-4.99, 4.33, 18.1], [1.65, 8.2, 18.11], [-1.24, 1.03, 18.08], [0.46, 1.52, 10.19], [-4.92, 6.84, 0.06], [0.76, 3.56, 0.18], [-1.17, 6.82, 0.21], [4.54, 3.61, 0.19], [2.67, 6.9, 0.06], [8.43, 3.57, 0.19], [-3.08, 3.56, 0.05], [0.75, 1.38, 1.66], [-1.13, 4.66, 1.65], [-3.05, 7.94, 1.67], [2.66, 4.65, 1.65], [0.77, 7.97, 1.67], [6.46, 4.67, 1.66], [-4.96, 4.67, 1.72], [-3.06, 5.75, 3.25], [2.66, 2.45, 3.23], [0.77, 5.76, 3.22], [6.47, 2.45, 3.24], [4.57, 5.78, 3.25], [2.66, 9.05, 3.26], [-1.16, 2.46, 3.22], [-5.0, 6.88, 4.81], [0.76, 3.56, 4.75], [-1.16, 6.82, 4.78], [4.59, 3.56, 4.76], [2.67, 6.84, 4.77], [8.37, 3.56, 4.77], [-3.03, 3.56, 4.75], [-1.13, 4.59, 6.37], [-3.08, 7.94, 6.32], [2.7, 4.66, 6.31], [0.76, 7.88, 6.35], [6.55, 4.68, 6.38], [-4.97, 4.7, 6.34], [0.65, 1.4, 6.41], [-3.12, 5.77, 7.86], [2.68, 2.49, 7.86], [0.76, 5.79, 7.87], [6.47, 2.39, 7.85], [4.61, 5.7, 7.82], [2.63, 9.02, 7.89], [-1.45, 2.55, 10.66], [0.67, 3.56, 9.28], [-1.31, 6.84, 9.44], [4.6, 3.48, 9.4], [2.56, 4.9, 10.29], [8.26, 3.54, 9.36], [-3.08, 3.59, 9.24], [-5.15, 6.95, 9.57], [-1.27, 4.91, 11.22], [4.58, 1.44, 11.19], [2.27, 3.83, 12.33], [0.5, 7.75, 11.22], [6.46, 4.24, 11.38], [-5.76, 4.16, 9.63], [0.39, 1.62, 12.32], [4.21, 5.96, 12.25], [-6.36, 5.44, 12.24], [5.99, 8.26, 12.21]]}, "notes_on_the_results": {"doubts": ["For the Si interstitial, in the perfect crystal: its lowest form has an atom on another element's site, and might come apart."]}, "run_times": ["search for forms and paths on the learned potential PET-MAD (193 atoms): 11,340 s on 16 vCPUs (Intel Xeon).", "r²SCAN relaxations of forms, paths and saddles in the DFT code, 63 runs (97 to 193 atoms): 44 to 4,845 s each on 8 vCPUs (AMD EPYC, AMD EPYC 9755, Intel Xeon, Intel Xeon 6975P-C).", "search for forms and paths on the learned potential PET-MAD, 16 runs (97 to 193 atoms): 2 to 4,245 s each on 8 vCPUs (AMD EPYC, Intel Xeon).", "r²SCAN single point, with a search for lower electronic states, in the DFT code, 12 runs (193 atoms): 48 to 63 s each on one H100.", "PBEsol stresses of the perfect crystal, for its lattice, in the DFT code (3 atoms): 6 s on 16 vCPUs (AMD EPYC).", "PBEsol single point, with a search for lower electronic states, in the DFT code, 2 runs (193 atoms): 28 to 38 s each on one H100.", "RPBE stresses of the perfect crystal, for its lattice, in the DFT code (3 atoms): 6 s on 16 vCPUs (AMD EPYC).", "RPBE single point, with a search for lower electronic states, in the DFT code, 2 runs (193 atoms): 29 to 35 s each on one H100.", "r²SCAN single point, with a search for lower electronic states, in the DFT code (192 atoms): 2,905 s on 16 vCPUs (Intel Xeon).", "PBEsol single point, with a search for lower electronic states, in the DFT code (192 atoms): 365 s on 16 vCPUs (AMD EPYC).", "RPBE single point, with a search for lower electronic states, in the DFT code (192 atoms): 1,283 s on 16 vCPUs (Intel Xeon).", "r²SCAN single point, with a search for lower electronic states, in the DFT code, 6 runs (96 to 97 atoms): 501 to 602 s each on 8 vCPUs (AMD EPYC, Intel Xeon).", "PBEsol single point, with a search for lower electronic states, in the DFT code, 4 runs (96 to 97 atoms): 203 to 324 s each on 8 vCPUs (AMD EPYC, Intel Xeon).", "RPBE single point, with a search for lower electronic states, in the DFT code, 4 runs (96 to 97 atoms): 219 to 314 s each on 8 vCPUs (AMD EPYC, Intel Xeon)."]}